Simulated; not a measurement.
{"formula": "SrMg2Sn2", "space_group": "P4/nmm", "property": "plasma frequency and Fermi velocity", "method": {"name": "r²SCAN", "program": "The DFT code and BoltzTraP2 26.3.1", "known_error": "In our tests on 28 metals, its plasma frequencies missed the measured ones by 13% in the median and were mostly too high, most of all in the magnets Fe and FeSn, at 1.7 and 2.6 times the measured."}, "notes": ["BoltzTraP2 interpolated the bands from 1810 irreducible k-points. The sums over the Fermi surface are at 300 K, without spin–orbit coupling. The plasma frequency is Drude's, unscreened. All electrons are taken to have one mean free path λ, which isn't calculated. Correlations that make electrons heavier are left out."], "structure": {"origin_choice": 2, "cell": {"a": 4.797, "c": 24.381}, "sites": [["Sr", "2c", 0.25, 0.25, 0.1292], ["Sr", "2c", 0.25, 0.25, 0.6186], ["Mg", "2a", 0.75, 0.25, 0], ["Mg", "2c", 0.25, 0.25, 0.4336], ["Mg", "4f", 0.75, 0.25, 0.2533], ["Sn", "2b", 0.75, 0.25, 0.5], ["Sn", "2c", 0.25, 0.25, 0.3205], ["Sn", "2c", 0.25, 0.25, 0.8154], ["Sn", "2c", 0.25, 0.25, 0.9327]], "relaxed_in": "r²SCAN", "starting_structure": "a guess, made by putting other elements into another crystal's structure, and relaxing or resizing it with learned potentials"}, "values": {"plasma_frequency_eV": 3.36, "rms_fermi_velocity_1e5_m_per_s": 8.5, "resistivity_times_mean_free_path_1e-16_ohm_m2": 42.7, "lowest_plasma_frequency_eV": 0.54, "highest_plasma_frequency_eV": 4.1, "resistivity_times_mean_free_path_along_best_axis_1e-16_ohm_m2": 28.9, "resistivity_times_mean_free_path_along_worst_axis_1e-16_ohm_m2": null}, "ground_state": {"method": "r²SCAN", "program": "dft", "energy_above_hull_meV_per_atom": 0, "magnetic_order": "none"}, "notes_on_the_results": {"notes": ["The plasma frequency is 4.10 eV in the ab plane and 0.54 along c, with a root mean square of 3.36. On their own k-mesh, these sums have 0.17 states per eV and atom at the Fermi level.", "The resistivity times λ is 28.9 × 10⁻¹⁶ Ω m² in the ab plane and 1000 along c, with a harmonic mean of 42.7. A product of over 999 isn't given as a value, since it is only rough, and the k-mesh's noise can make it far too low."]}, "run_times": {"this_property": ["r²SCAN single point with band energies, 12 runs (20 atoms, 98 k-points): from 9 s (bands at 25 k-points) to 76 s (bands at 675 k-points) on 16 vCPUs, summing to 9.5 min.", "BoltzTraP2, band interpolation and Boltzmann transport, 6 runs (20 atoms, 9 bands): from 5 s (25 irreducible k-points) to 25 s (1,810 irreducible k-points) on 4 vCPUs (AMD EPYC), summing to 60 s.", "Together these used 2.6 vCPU-hours."]}}